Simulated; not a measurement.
{"formula": "Hf2Fe9Al8", "space_group": "R-3m", "property": "Bader charges", "method": {"name": "r²SCAN, with Bader's analysis of the density", "program": "our DFT code", "known_error": "In our tests on over 100 crystals, our DFT code's and VASP's mean charges of an element differed by 0.01 e in the median, and by about 0.3 e at most, in perchlorates, where our DFT code's match a calculation with all the electrons."}, "notes": ["Sites are numbered by element in the order of the structure's list, and are given only where an element's atoms differ by 0.05 e or more.", "A Bader charge is not an oxidation state: in a salt it's usually smaller, and in an alloy it also counts how the atoms share the space.", "Our own script averages the atoms' charges, and gives any maximum of the density on a bond between two like atoms of a non-metal or metalloid to those atoms.", "Electrons between the atoms, as in an electride, count as an atom's unless the density has a maximum there.", "The values leave out spin–orbit coupling.", "The remaining notes are on the crystal's structure and ground state.", "r²SCAN can give a metal moments that are too large, or that the real one lacks, and can choose the wrong order."], "values": {"mean_charges_e": {"Hf": 1.45, "Fe": -1.38, "Al": 1.19}, "charges_of_unlike_sites_e": {"Fe1": -1.81, "Fe2": -1.17, "Al1": 1.13, "Al2": 1.21}, "mean_basin_volumes_Å3": {"Hf": 15.0, "Fe": 17.5, "Al": 9.6}}, "structure": {"cell": {"a": 8.567, "c": 12.446}, "sites": [["Hf", "6c", 0, 0, 0.3689], ["Fe", "9d", 0.5, 0, 0.5], ["Fe", "18h", 0.1639, 0.8361, 0.4964], ["Al", "6c", 0, 0, 0.1253], ["Al", "18f", 0.3205, 0, 0]], "relaxed_in": "r²SCAN", "starting_structure": "a guess, made by putting other elements into another crystal's structure, and relaxing or resizing it with learned potentials"}, "ground_state": {"method": "r²SCAN", "program": "our DFT code", "energy_above_hull_meV_per_atom": 0, "magnetic_order": "antiferromagnetic"}, "run_times": {"this_property": ["Our DFT code, r²SCAN single point with Bader charges (38 atoms, 200 k-points, spin-polarised): 1.9 min on 16 vCPUs (AMD EPYC)."]}}